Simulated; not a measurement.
{"formula": "Au4AlP10", "space_group": "R3m", "property": "orbital make-up of the electronic states", "method": {"name": "r²SCAN, with Löwdin's projections of the states", "program": "our DFT code", "known_error": "In our tests on 61 crystals, our DFT code and VASP agreed within 0.05 eV on a centre and 1 point on a share nine times in ten, but another choice of orbitals often changes a share by 10 to 60% of itself, and typically moves a centre by 0.1 eV, or by 0.3 for an early metal's d and 0.7 for a metal's p."}, "notes": ["Our DFT code projects the states on free atoms' orbitals, made orthogonal by Löwdin's method, and our own script averages over energy, so counts and shares are approximate.", "A shell's centre is the mean energy of the middle 80% of its filled states, over all its element's atoms, and its marks are the means around their 10% and 90% points. Its count includes its share of the bonds, so a formally empty shell has one too.", "Energies are from the Fermi level, and states are counted down to −12 eV, or −17 for Al 3p and P 3p. A shell may have gaps between its marks, so its centre is a mean and needn't be a level. Weight in a distant band can pull a mark far out, and the centre too.", "Densities of states are of both spins, and are converged to about 5%, except beside narrow peaks and in dips. Those at the Fermi level are averaged over about 0.1 eV, so beside a steep edge they take in its tail.", "The rest of the states lies in shells that aren't named, such as most elements' outer s, or in no orbital, as between the atoms. Most metals' empty p shells aren't projected on, so their neighbours' counts and shares take in part of that weight.", "These states are calculated without spin–orbit coupling, which would split Au 5d."], "structure": {"cell": {"a": 7.303, "c": 18.31}, "sites": [["Au", "3a", 0, 0, 0], ["Au", "9b", 0.1273, 0.8727, 0.4696], ["Al", "3a", 0, 0, 0.5861], ["P", "3a", 0, 0, 0.1285], ["P", "9b", 0.1637, 0.8363, 0.3285], ["P", "9b", 0.1693, 0.8307, 0.8335], ["P", "9b", 0.1739, 0.8261, 0.953]], "relaxed_in": "r²SCAN", "starting_structure": "a guess, made by putting other elements into another crystal's structure, and relaxing or resizing it with learned potentials"}, "values": {"filled_shells": {"Au 5d": {"electrons_per_atom": 9.5, "centre_eV": -4.75, "lower_mark_eV": -6.5, "upper_mark_eV": -2.6}, "Al 3p": {"electrons_per_atom": 2.0, "centre_eV": -4.22, "lower_mark_eV": -11.0, "upper_mark_eV": -1.0}, "P 3p": {"electrons_per_atom": 3.5, "centre_eV": -4.61, "lower_mark_eV": -9.8, "upper_mark_eV": -1.0}}, "states_at_the_fermi_level_per_eV_per_atom": 0.27, "mean_states_per_eV_per_atom_in_ranges_from_the_fermi_level": {"−1.5 to 0 eV": 0.44, "−0.3 to 0 eV": 0.3, "0 to 0.3 eV": 0.13, "0 to 1.5 eV": 0.073}, "shares_at_the_fermi_level_percent": {"P 3p": 54, "Au 5d": 29, "Al 3p": 2, "the rest": 15}, "states_at_the_fermi_level_per_eV_per_atom_of_its_element": {"Au 5d": 0.29, "Al 3p": 0.082, "P 3p": 0.22}}, "ground_state": {"method": "r²SCAN", "program": "our DFT code", "energy_above_hull_meV_per_atom": 36, "magnetic_order": "none"}, "notes_on_the_results": {"notes": ["Within 1.5 eV of the Fermi level the density of states, per eV and atom and averaged over about 0.1 eV, is highest (0.56) at −0.95 eV. Within 1.5 eV of the Fermi level it is lowest (0.008) at +1.10 eV."]}, "run_times": {"this_property": ["Our DFT code, r²SCAN single point with density of states (15 atoms, 6×6×6 k-mesh, 11×11×11 k-mesh for the density of states): 46 s on 16 vCPUs (AMD EPYC)."]}}